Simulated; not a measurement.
{"material": "P-4m2 Ga₂AsP(001) [zincblende (100)] on Fm-3m MgSe(100)", "family": "junctions of semiconductors and insulators", "design": {"substrate": "MgSe", "film": "Ga2AsP", "fit": 1}, "method": "One abrupt interface between two stoichiometric slabs in vacuum, at 0 K, with the film strained to the substrate. Indices are on the axes of each space group's standard setting. Each crystal was relaxed beforehand in r²SCAN+rVV10 in VASP. The learned potential PET-MAD ranked its faces and endings, and with D3 chose the arrangement, and but for magnetic metals and some other magnets set the film's thinning and inner displacements and each slab's far face, which DFT holds as they are. r²SCAN+rVV10 in our DFT code (PAW, 480 eV, dipole correction) relaxed up to 6 Å on each side of the interface, and the same atoms of each slab alone, for up to three pairs of endings. The values are those of the pair with the highest work of separation less the cost of its two cuts, which is the potential's less what the bare slabs gain in DFT. Band edges are those of the unstrained bulk crystals in HSE06, plus any spin–orbit shift from r²SCAN in VASP, lined up by the atoms' potentials in each slab's middle, and followed to the interface along any field there.", "check_against_measurements": {"summary": "The valence offsets were compared with published measurements on 103 pairs, whatever face was measured, and the conduction offsets on 40, many of them derived from measured gaps. They were 0.91 and 0.93 eV off (root mean square). Half of the valence offsets were within 0.38 eV, but 19 missed by over 1 eV, and the worst by 3.9 eV. Sorted afterwards, those with a face that is said to be made neutral by a partly filled plane, or with a warning of a field, did no better than predicting no change, and those with a gap of over 6 eV were about 1.2 eV off. The work and the dipole are unchecked. About a fifth of the library was added after this comparison: most of its magnets, ordered alloys and semimetals, every crystal of over 24 atoms, and those with Pr, Nd or a noble gas.", "properties": {"valence offset": {"bar": "missed, with a mean error in a change of 0.92 eV, against a bar of 0.35 and 1.76 for predicting no change", "least_change_taken_as_resolved": "0.95 eV"}, "conduction offset": {"bar": "missed, with a mean error in a change of 0.70 eV, against a bar of 0.35 and 1.42 for predicting no change", "least_change_taken_as_resolved": "0.95 eV"}}}, "warnings": ["Under this face, Ga₂AsP's ordered cell has planes with unlike shares of As and P, where a random alloy's are alike. So its bare levels and the values belong to this ordering and ending, and needn't be the alloy's.", "Ga₂AsP is a small ordered cell, which stands for a crystal whose mixed atoms are usually disordered. Its gap and band edges may differ from a random one's by a few tenths of an eV.", "Nothing tests how far the two crystals would react in time, or whether this interface could be grown. Other faces, endings or oxygen contents can give very different values."], "caution": "Some of these results are doubtful; see the notes after them.", "substrate": {"formula": "MgSe", "space_group": "Fm-3m", "lattice_lengths_A": [5.451, 5.451, 5.451], "face": "(100)", "cells_in_the_ending": 1, "outer_planes_before_relaxing": "MgSe, MgSe at 2.7 Å", "on_the_relaxed_bare_face": "each element's outermost atom lies at a depth of 0.0 Å for Se and 0.2 Å for Mg", "hse06_gap_eV": 2.54, "r2scan_rvv10_gap_without_spin_orbit_coupling_eV": 2.47, "spin_orbit_coupling_included": true, "bare_ionisation_energy_eV": 5.5, "bare_electron_affinity_eV": 2.96}, "film": {"formula": "Ga2AsP", "space_group": "P-4m2", "lattice_lengths_A": [3.912, 3.912, 5.561], "face": "(001)", "cells_in_the_ending": 2, "outer_planes_before_relaxing": "Ga, P₂ at 1.3 Å, Ga₂ at 2.7 Å", "on_the_relaxed_bare_face": "each element's outermost atom lies at a depth of 0.0 Å for Ga, 0.2 Å for P and 3.1 Å for As", "note": "The lattice lengths are the unstrained crystal's, and the bare levels the strained film's.", "hse06_gap_eV": 1.76, "r2scan_rvv10_gap_without_spin_orbit_coupling_eV": 1.45, "spin_orbit_coupling_included": true, "bare_ionisation_energy_eV": 5.01, "bare_electron_affinity_eV": 3.25}, "fit": "2 cells of Ga₂AsP(001) on 2 of MgSe(100), with [110] along [001], in 29.7 Å² and 60 atoms; the film is strained by −1.5% and −1.5% in the plane and +1.5% along its normal", "values": {"valence_offset_eV": 1.39, "conduction_offset_eV": 0.61, "work_of_separation_J_per_m2": 0.96, "shortest_distance_across_A": 2.68, "interface_dipole_eV": 0.89, "alignment": "staggered (type II), with the lower conduction edge in MgSe and the higher valence edge in Ga₂AsP"}, "standard_errors": {}, "definitions": {"valence_offset_eV": "The film's valence edge less the substrate's.", "conduction_offset_eV": "The film's conduction edge less the substrate's.", "work_of_separation_J_per_m2": "The energy to part the interface into two relaxed slabs, with the film still strained.", "shortest_distance_across_A": "The shortest distance between an atom of the substrate and one of the film.", "interface_dipole_eV": "How far joining raises the film's levels against the substrate's, from where a common vacuum level puts them."}, "search": ["the learned potential PET-MAD, with D3's dispersion, relaxed 32 placings of 2 pairs of endings, and has a work of separation of 0.99 J/m² for this one", "MgSe ends, before relaxing and in one cell of its face, in MgSe, MgSe at 2.7 Å", "Ga₂AsP(001) is made neutral by a partly filled outer plane, and ends, before relaxing and in 2 cells of its face, in Ga, P₂ at 1.3 Å, Ga₂ at 2.7 Å", "Ga₂AsP's indices are on its ordered cell's axes, and its (001) is the (100) face of its parent zincblende"], "other_endings": ["in the same DFT with Ga₂AsP ending in Ga, As₂ at 1.4 Å, Ga₂ at 2.9 Å, which ranks 0.13 J/m² behind: valence offset +1.42 eV, conduction offset +0.65 eV, dipole +0.79 eV and work of separation 0.83 J/m², with a bare ionisation energy of 4.87 eV for Ga₂AsP and Ga–Se nearest across (its joined cell's furthest atom, of Ga, moved 0.80 Å)"], "bonding": "shortest distance across 2.68 Å (P–Mg, the film's atom first); contacts within 1.17 times their covalent radii and 0.7 Å of both atoms' shortest: P–Mg 6.7 per nm² at 2.68 Å, Ga–Se 6.7 per nm² at 2.73 Å, Ga–Mg 6.7 per nm² at 2.96 Å", "structure": {"cell_A": [[3.854, 3.854, 0.0], [-3.854, 3.854, 0.0], [0.0, 0.0, 53.76]], "symbols": "Mg Se Mg Se Mg Se Mg Se Mg Se Mg Se Mg Se Mg Se Mg Se Mg Se Mg Se Mg Se Mg Se Mg Se Ga As As Ga Ga P P Ga Ga As As Ga Ga P P Ga Ga As As Ga Ga P P Ga Ga As As Ga Ga P P Ga", "substrate_atoms": 28, "positions_from_the_learned_potential_A": [[0.01, 3.85, 7.57], [-1.92, 5.77, 7.36], [1.93, 1.93, 10.09], [-0.0, 3.85, 10.2], [0.0, 3.85, 12.89], [-1.93, 5.78, 12.89], [-1.93, 5.78, 15.61], [0.0, 3.85, 15.61], [0.0, 3.85, 18.34], [-1.93, 5.78, 18.34], [1.93, 2.01, 21.04], [-0.06, 3.86, 21.08], [-3.63, 3.86, 23.76], [1.93, 2.06, 23.77], [-3.85, 3.85, 7.57], [1.93, 5.77, 7.36], [-1.93, 1.93, 10.09], [-0.0, 7.71, 10.2], [0.0, 7.71, 12.89], [1.93, 5.78, 12.89], [1.93, 5.78, 15.61], [0.0, 7.71, 15.61], [0.0, 7.71, 18.34], [1.93, 5.78, 18.34], [1.93, 5.71, 21.04], [-3.79, 3.86, 21.08], [-0.22, 3.86, 23.76], [1.93, 5.65, 23.78], [-1.92, 3.84, 46.4], [1.93, 2.26, 46.28], [1.93, 5.43, 46.28], [0.0, 1.92, 44.74], [0.0, 5.78, 44.74], [-0.0, 3.85, 43.35], [-3.84, 3.85, 43.35], [1.93, 3.85, 42.0], [-1.92, 3.85, 42.0], [-1.92, 5.78, 40.54], [-1.92, 1.93, 40.54], [0.0, 1.93, 39.08], [0.0, 5.78, 39.08], [0.0, 3.85, 37.72], [-3.85, 3.85, 37.72], [1.93, 3.85, 36.35], [-1.92, 3.85, 36.35], [-1.92, 5.78, 34.89], [-1.92, 1.93, 34.89], [0.0, 1.93, 33.43], [0.0, 5.78, 33.43], [0.0, 3.85, 32.07], [-3.85, 3.85, 32.07], [1.93, 3.86, 30.72], [-1.92, 3.86, 30.7], [1.93, 1.94, 29.27], [1.93, 5.77, 29.27], [0.0, 1.93, 27.8], [0.0, 5.78, 27.81], [-0.22, 3.86, 26.44], [-3.64, 3.86, 26.44], [1.93, 3.86, 25.78]], "relaxed_positions_A": [[0.01, 3.85, 7.57], [-1.92, 5.77, 7.36], [1.93, 1.93, 10.09], [-0.0, 3.85, 10.2], [0.0, 3.85, 12.89], [-1.93, 5.78, 12.89], [-1.93, 5.78, 15.61], [0.0, 3.85, 15.61], [0.0, 3.85, 18.34], [-1.93, 5.78, 18.34], [1.93, 2.0, 21.06], [-0.06, 3.85, 21.07], [-3.64, 3.85, 23.79], [1.93, 2.05, 23.78], [-3.85, 3.85, 7.57], [1.93, 5.77, 7.36], [-1.93, 1.93, 10.09], [-0.0, 7.71, 10.2], [0.0, 7.71, 12.89], [1.93, 5.78, 12.89], [1.93, 5.78, 15.61], [0.0, 7.71, 15.61], [0.0, 7.71, 18.34], [1.93, 5.78, 18.34], [1.93, 5.71, 21.06], [-3.79, 3.85, 21.07], [-0.21, 3.85, 23.79], [1.93, 5.66, 23.78], [-1.93, 3.85, 46.44], [1.93, 2.26, 46.32], [1.93, 5.43, 46.32], [-0.0, 1.92, 44.77], [0.0, 5.78, 44.77], [-0.01, 3.85, 43.38], [-3.84, 3.85, 43.38], [1.93, 3.86, 42.03], [-1.92, 3.86, 42.03], [-1.92, 5.78, 40.57], [-1.92, 1.93, 40.57], [0.0, 1.93, 39.11], [0.0, 5.78, 39.11], [0.0, 3.86, 37.75], [-3.85, 3.86, 37.75], [1.93, 3.86, 36.39], [-1.92, 3.86, 36.39], [-1.92, 5.78, 34.93], [-1.92, 1.93, 34.93], [0.0, 1.93, 33.47], [0.0, 5.78, 33.47], [0.0, 3.86, 32.11], [-3.85, 3.86, 32.11], [1.93, 3.85, 30.76], [-1.92, 3.85, 30.74], [1.93, 1.94, 29.3], [1.93, 5.77, 29.3], [0.0, 1.93, 27.83], [0.0, 5.78, 27.83], [-0.22, 3.85, 26.46], [-3.63, 3.85, 26.46], [1.93, 3.85, 25.82]], "largest_force_eV_per_A": 0.039}, "notes_on_the_results": {"known_limit": "Our DFT code often warns that a k-mesh, which is shifted off Γ, lacks the crystal's symmetry. For 107 bulk crystals with that warning, the HSE06 gaps were within 0.1 eV of VASP's. Its effect on the slabs is untested. ", "warnings": ["Ga₂AsP's bare levels, and so the dipole, are those of its partly filled plane, and may be far from a real surface's. So may the line-up, where the crystals hardly bond."]}, "run_times": ["structure search with the learned potential PET-MAD and D3 (60 atoms): 185 s on 16 vCPUs (AMD EPYC).", "r²SCAN+rVV10 potentials and edges of a bulk crystal in our DFT code, 2 runs (2 to 4 atoms): 5 to 7 s each on 16 vCPUs (AMD EPYC, Intel Xeon).", "HSE06 band edges of a bulk crystal in our DFT code, 2 runs (2 to 4 atoms): 6 s each on 16 vCPUs (AMD EPYC).", "r²SCAN+rVV10 relaxation of a slab in our DFT code, 5 runs (28 to 60 atoms): 60 to 276 s each on 16 vCPUs (Intel Xeon).", "r²SCAN+rVV10 single point of a slab in our DFT code, 5 runs (28 to 60 atoms): 27 to 92 s each on 16 vCPUs (Intel Xeon)."]}